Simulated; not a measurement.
{"material": "P6₃mc CdS(11-20) on P-4m2 AlGaAs₂(100) [zincblende (110)]", "family": "junctions of semiconductors and insulators", "design": {"substrate": "AlGaAs2", "film": "CdS", "fit": 1}, "method": "One abrupt interface between two stoichiometric slabs in vacuum, at 0 K, with the film strained to the substrate. Indices are on the axes of each space group's standard setting. Each crystal was relaxed beforehand in r²SCAN+rVV10 in VASP. The learned potential PET-MAD ranked its faces and endings, and with D3 chose the arrangement, and but for magnetic metals and some other magnets set the film's thinning and inner displacements and each slab's far face, which DFT holds as they are. r²SCAN+rVV10 in our DFT code (PAW, 480 eV, dipole correction) relaxed up to 6 Å on each side of the interface, and the same atoms of each slab alone, for up to three pairs of endings. The values are those of the pair with the highest work of separation less the cost of its two cuts, which is the potential's less what the bare slabs gain in DFT. Band edges are those of the unstrained bulk crystals in HSE06, plus any spin–orbit shift from r²SCAN in VASP, lined up by the atoms' potentials in each slab's middle, and followed to the interface along any field there.", "check_against_measurements": {"summary": "The valence offsets were compared with published measurements on 103 pairs, whatever face was measured, and the conduction offsets on 40, many of them derived from measured gaps. They were 0.91 and 0.93 eV off (root mean square). Half of the valence offsets were within 0.38 eV, but 19 missed by over 1 eV, and the worst by 3.9 eV. Sorted afterwards, those with a face that is said to be made neutral by a partly filled plane, or with a warning of a field, did no better than predicting no change, and those with a gap of over 6 eV were about 1.2 eV off. The work and the dipole are unchecked. About a fifth of the library was added after this comparison: most of its magnets, ordered alloys and semimetals, every crystal of over 24 atoms, and those with Pr, Nd or a noble gas.", "properties": {"valence offset": {"bar": "missed, with a mean error in a change of 0.92 eV, against a bar of 0.35 and 1.76 for predicting no change", "least_change_taken_as_resolved": "0.95 eV"}, "conduction offset": {"bar": "missed, with a mean error in a change of 0.70 eV, against a bar of 0.35 and 1.42 for predicting no change", "least_change_taken_as_resolved": "0.95 eV"}}}, "warnings": ["Under this face, AlGaAs₂'s ordered cell has planes with unlike shares of Ga and Al, where a random alloy's are alike. So its bare levels and the values belong to this ordering and ending, and needn't be the alloy's.", "AlGaAs₂ is a small ordered cell, which stands for a crystal whose mixed atoms are usually disordered. Its gap and band edges may differ from a random one's by a few tenths of an eV.", "Nothing tests how far the two crystals would react in time, or whether this interface could be grown. Other faces, endings or oxygen contents can give very different values."], "caution": "Some of these results are doubtful; see the notes after them.", "substrate": {"formula": "AlGaAs2", "space_group": "P-4m2", "lattice_lengths_A": [3.996, 3.996, 5.672], "face": "(100)", "cells_in_the_ending": 1, "outer_planes_before_relaxing": "AlAs, GaAs at 2.0 Å", "on_the_relaxed_bare_face": "each element's outermost atom lies at a depth of 0.0 Å for As, 0.7 Å for Al and 2.1 Å for Ga", "hse06_gap_eV": 1.75, "r2scan_rvv10_gap_without_spin_orbit_coupling_eV": 1.46, "spin_orbit_coupling_included": true, "bare_ionisation_energy_eV": 5.41, "bare_electron_affinity_eV": 3.66}, "film": {"formula": "CdS", "space_group": "P6_3mc", "lattice_lengths_A": [4.149, 4.149, 6.761], "face": "(11-20)", "cells_in_the_ending": 1, "outer_planes_before_relaxing": "Cd₂S₂, Cd₂S₂ at 2.1 Å", "on_the_relaxed_bare_face": "each element's outermost atom lies at a depth of 0.0 Å for S and 0.6 Å for Cd", "note": "The lattice lengths are the unstrained crystal's, and the bare levels the strained film's.", "hse06_gap_eV": 2.19, "r2scan_rvv10_gap_without_spin_orbit_coupling_eV": 1.59, "spin_orbit_coupling_included": true, "bare_ionisation_energy_eV": 6.58, "bare_electron_affinity_eV": 4.39}, "fit": "3 cells of CdS(11-20) on 6 of AlGaAs₂(100), with [1-100] along [011], in 136.0 Å² and 252 atoms; the film is strained by −3.2% and −3.6% in the plane and +4.3% along its normal", "values": {"valence_offset_eV": -1.24, "conduction_offset_eV": -0.8, "work_of_separation_J_per_m2": 0.79, "shortest_distance_across_A": 2.24, "interface_dipole_eV": -0.07, "alignment": "staggered (type II), with the lower conduction edge in CdS and the higher valence edge in AlGaAs₂"}, "standard_errors": {}, "definitions": {"valence_offset_eV": "The film's valence edge less the substrate's.", "conduction_offset_eV": "The film's conduction edge less the substrate's.", "work_of_separation_J_per_m2": "The energy to part the interface into two relaxed slabs, with the film still strained.", "shortest_distance_across_A": "The shortest distance between an atom of the substrate and one of the film.", "interface_dipole_eV": "How far joining raises the film's levels against the substrate's, from where a common vacuum level puts them."}, "search": ["the learned potential PET-MAD, with D3's dispersion, relaxed 32 placings of 2 pairs of endings, and has a work of separation of 0.80 J/m² for this one", "AlGaAs₂ ends, before relaxing and in one cell of its face, in AlAs, GaAs at 2.0 Å", "CdS ends, before relaxing and in one cell of its face, in Cd₂S₂, Cd₂S₂ at 2.1 Å", "AlGaAs₂'s indices are on its ordered cell's axes, and its (100) is the (110) face of its parent zincblende"], "other_endings": ["in the same DFT with AlGaAs₂ ending in GaAs, AlAs at 2.0 Å, which ranks 0.23 J/m² behind: valence offset −1.18 eV, conduction offset −0.74 eV, dipole −0.11 eV and work of separation 0.57 J/m², with a bare ionisation energy of 5.51 eV for AlGaAs₂ and S–As nearest across (its joined cell's furthest atom, of Cd, moved 0.87 Å)"], "bonding": "shortest distance across 2.24 Å (S–Al, the film's atom first); contacts within 1.17 times their covalent radii and 0.7 Å of both atoms' shortest: S–Al 3.7 per nm² at 2.24–2.35 Å, Cd–As 4.4 per nm² at 2.55–3.06 Å, Cd–Al 0.7 per nm² at 3.01 Å", "structure": {"cell_A": [[3.996, 5.672, 0.0], [-15.984, 11.344, 0.0], [0.0, 0.0, 56.0]], "symbols": "Ga As Al As Ga As Al As Ga As Al As Ga As Al As Ga As Al As Ga As Al As Ga As Al As Ga As Al As Ga As Al As Ga As Al As Ga As Al As Ga As Al As Ga As Al As Ga As Al As Ga As Al As Ga As Al As Ga As Al As Ga As Al As Ga As Al As Ga As Al As Ga As Al As Ga As Al As Ga As Al As Ga As Al As Ga As Al As Ga As Al As Ga As Al As Ga As Al As Ga As Al As Ga As Al As Ga As Al As Ga As Al As Ga As Al As Ga As Al As Ga As Al As Ga As Al As Cd Cd S S Cd Cd S S Cd Cd S S Cd Cd S S Cd Cd S S Cd Cd S S Cd Cd S S Cd Cd S S Cd Cd S S Cd Cd S S Cd Cd S S Cd Cd S S Cd Cd S S Cd Cd S S Cd Cd S S Cd Cd S S Cd Cd S S Cd Cd S S Cd Cd S S Cd Cd S S Cd Cd S S Cd Cd S S Cd Cd S S Cd Cd S S Cd Cd S S Cd Cd S S Cd Cd S S", "substrate_atoms": 144, "positions_from_the_learned_potential_A": [[-11.99, 10.93, 7.77], [-9.99, 15.43, 7.08], [-9.99, 14.19, 9.21], [-11.99, 12.78, 9.33], [-11.98, 11.33, 11.33], [-9.99, 15.56, 11.28], [-9.99, 14.18, 13.3], [-11.99, 12.76, 13.3], [-11.99, 11.34, 15.3], [-9.99, 15.59, 15.3], [-9.99, 14.18, 17.3], [-11.99, 12.76, 17.3], [-11.99, 11.34, 19.3], [-9.99, 15.59, 19.3], [-9.99, 14.18, 21.3], [-11.99, 12.76, 21.3], [-11.99, 11.34, 23.29], [-9.99, 15.59, 23.29], [-9.99, 14.22, 25.3], [-12.0, 12.8, 25.26], [-11.98, 11.42, 27.27], [-13.94, 9.93, 27.32], [-9.87, 14.15, 29.31], [-11.89, 12.78, 29.28], [-4.0, 10.93, 7.77], [-6.0, 9.75, 7.08], [-5.99, 8.52, 9.21], [-7.99, 7.1, 9.33], [-3.99, 11.33, 11.33], [-5.99, 9.89, 11.28], [-5.99, 8.51, 13.3], [-7.99, 7.09, 13.3], [-7.99, 5.67, 15.3], [-5.99, 9.92, 15.3], [-5.99, 8.51, 17.3], [-7.99, 7.09, 17.3], [-7.99, 5.67, 19.3], [-5.99, 9.92, 19.3], [-5.99, 8.51, 21.3], [-7.99, 7.09, 21.3], [-7.99, 5.67, 23.29], [-5.99, 9.92, 23.29], [-5.95, 8.5, 25.25], [-7.96, 7.12, 25.3], [-7.9, 5.74, 27.36], [-5.98, 10.12, 27.12], [-6.16, 8.3, 28.59], [-8.0, 7.06, 29.45], [-7.99, 10.93, 7.77], [-9.99, 9.75, 7.08], [-9.99, 8.52, 9.21], [-7.99, 12.78, 9.33], [-7.99, 11.33, 11.33], [-9.99, 9.89, 11.28], [-9.99, 8.51, 13.3], [-7.99, 12.76, 13.3], [-7.99, 11.34, 15.3], [-9.99, 9.92, 15.3], [-9.99, 8.51, 17.3], [-7.99, 12.76, 17.3], [-7.99, 11.34, 19.3], [-9.99, 9.92, 19.3], [-9.99, 8.51, 21.3], [-7.99, 12.76, 21.3], [-7.99, 11.34, 23.29], [-9.99, 9.92, 23.29], [-9.94, 8.55, 25.3], [-7.97, 12.87, 25.22], [-7.95, 11.48, 27.19], [-9.93, 10.08, 27.22], [-9.78, 8.66, 29.16], [-7.81, 12.9, 29.16], [-4.0, 5.25, 7.77], [-2.0, 9.75, 7.08], [-2.0, 8.52, 9.21], [-4.0, 7.1, 9.33], [-3.99, 5.65, 11.33], [-2.0, 9.89, 11.28], [-2.0, 8.51, 13.3], [-4.0, 7.09, 13.3], [-4.0, 5.67, 15.3], [-2.0, 9.92, 15.3], [-2.0, 8.51, 17.3], [-4.0, 7.09, 17.3], [-4.0, 5.67, 19.3], [-2.0, 9.92, 19.3], [-2.0, 8.51, 21.3], [-4.0, 7.09, 21.3], [-4.0, 5.67, 23.29], [-2.0, 9.92, 23.29], [-2.01, 8.47, 25.28], [-3.98, 7.04, 25.3], [-4.0, 5.54, 27.28], [-2.02, 9.86, 27.29], [-2.17, 8.51, 29.33], [-4.17, 7.18, 29.06], [-11.99, 16.6, 7.77], [1.99, 4.08, 7.08], [2.0, 2.85, 9.21], [-0.0, 1.43, 9.33], [-11.98, 17.0, 11.33], [2.0, 4.22, 11.28], [2.0, 2.84, 13.3], [-0.0, 1.42, 13.3], [0.0, 0.0, 15.3], [2.0, 4.25, 15.3], [2.0, 2.84, 17.3], [-0.0, 1.42, 17.3], [0.0, 0.0, 19.3], [2.0, 4.25, 19.3], [2.0, 2.84, 21.3], [-0.0, 1.42, 21.3], [0.0, 0.0, 23.29], [2.0, 4.25, 23.29], [1.96, 2.84, 25.3], [-0.03, 1.4, 25.27], [-12.0, 16.93, 27.22], [1.95, 4.2, 27.32], [-13.98, 14.04, 29.28], [0.04, 1.25, 29.21], [-0.0, 5.25, 7.77], [-2.0, 4.08, 7.08], [-2.0, 2.85, 9.21], [-0.0, 7.1, 9.33], [0.0, 5.65, 11.33], [-2.0, 4.22, 11.28], [-2.0, 2.84, 13.3], [-0.0, 7.09, 13.3], [-0.0, 5.67, 15.3], [-2.0, 4.25, 15.3], [-2.0, 2.84, 17.3], [-0.0, 7.09, 17.3], [-0.0, 5.67, 19.3], [-2.0, 4.25, 19.3], [-2.0, 2.84, 21.3], [-0.0, 7.09, 21.3], [-0.0, 5.67, 23.29], [-2.0, 4.25, 23.29], [-2.05, 2.8, 25.34], [-0.04, 7.03, 25.33], [-0.12, 5.57, 27.36], [-2.07, 4.05, 27.48], [-2.12, 2.36, 29.43], [-0.27, 6.89, 29.4], [-0.48, 3.1, 48.31], [-4.0, 3.77, 48.3], [-3.58, 6.1, 48.92], [-2.53, 1.92, 48.92], [1.44, 6.44, 46.7], [-2.51, 6.51, 46.69], [-1.71, 8.9, 46.56], [-0.54, 4.89, 46.57], [-0.52, 3.59, 44.41], [-4.48, 3.64, 44.4], [-3.7, 6.03, 44.48], [-2.51, 2.05, 44.48], [1.48, 6.47, 42.29], [-2.53, 6.45, 42.29], [-1.75, 8.84, 42.29], [-0.51, 4.94, 42.29], [-0.52, 3.64, 40.13], [-4.53, 3.62, 40.13], [-3.75, 6.01, 40.13], [-2.51, 2.1, 40.13], [1.48, 6.47, 37.96], [-2.53, 6.45, 37.96], [-1.75, 8.84, 37.96], [-0.51, 4.94, 37.96], [-0.23, 3.67, 35.85], [-4.21, 3.8, 36.15], [-3.89, 6.23, 35.94], [-2.27, 2.26, 35.91], [1.87, 6.81, 33.67], [-2.11, 6.43, 34.26], [-1.51, 8.85, 34.16], [-0.01, 5.17, 33.84], [-0.66, 5.14, 31.34], [-4.18, 3.91, 32.19], [-3.15, 6.18, 32.04], [-1.96, 2.84, 31.66], [-5.81, 6.88, 48.31], [-9.33, 7.55, 48.3], [-8.9, 9.88, 48.92], [-7.86, 5.7, 48.92], [-3.88, 10.23, 46.7], [-7.83, 10.29, 46.69], [-7.04, 12.68, 46.56], [-5.86, 8.67, 46.57], [-5.85, 7.37, 44.41], [-9.8, 7.42, 44.4], [-9.03, 9.82, 44.48], [-7.84, 5.83, 44.48], [-3.85, 10.26, 42.29], [-7.86, 10.24, 42.29], [-7.08, 12.63, 42.29], [-5.84, 8.72, 42.29], [-5.85, 7.42, 40.13], [-9.86, 7.4, 40.13], [-9.07, 9.79, 40.13], [-7.83, 5.88, 40.13], [-3.85, 10.26, 37.96], [-7.86, 10.24, 37.96], [-7.08, 12.63, 37.96], [-5.84, 8.72, 37.96], [-6.14, 7.43, 35.73], [-9.9, 7.25, 35.76], [-9.12, 9.66, 35.73], [-7.95, 5.66, 35.58], [-3.79, 9.59, 33.51], [-8.08, 9.88, 33.39], [-7.48, 12.34, 33.79], [-6.01, 8.4, 33.26], [-5.58, 6.72, 31.27], [-6.86, 12.9, 31.54], [-9.7, 9.59, 31.33], [-2.53, 9.92, 31.08], [-11.13, 10.66, 48.31], [-14.65, 11.33, 48.3], [-14.23, 13.66, 48.92], [-13.19, 9.48, 48.92], [-9.21, 14.01, 46.7], [-13.16, 14.07, 46.69], [-12.37, 16.46, 46.56], [-11.19, 12.45, 46.57], [-11.18, 11.15, 44.41], [-15.13, 11.2, 44.4], [-14.36, 13.6, 44.48], [-13.17, 9.62, 44.48], [-9.18, 14.04, 42.29], [-13.19, 14.02, 42.29], [-12.4, 16.41, 42.29], [-11.16, 12.5, 42.29], [-11.18, 11.2, 40.13], [-15.19, 11.18, 40.13], [-14.4, 13.57, 40.13], [-13.16, 9.66, 40.13], [-9.18, 14.04, 37.96], [-13.19, 14.02, 37.96], [-12.4, 16.41, 37.96], [-11.16, 12.5, 37.96], [-11.19, 11.17, 35.78], [-15.04, 11.21, 35.92], [-14.2, 13.57, 35.73], [-13.15, 9.55, 35.73], [-9.54, 13.93, 33.6], [-13.25, 14.33, 33.5], [-12.12, 16.63, 33.68], [-11.53, 12.41, 33.56], [-11.71, 11.22, 31.32], [-11.92, 16.61, 31.15], [1.87, 3.82, 31.21], [-9.7, 15.22, 31.34]], "relaxed_positions_A": [[-11.99, 10.93, 7.77], [-9.99, 15.43, 7.08], [-9.99, 14.19, 9.21], [-11.99, 12.78, 9.33], [-11.98, 11.33, 11.33], [-9.99, 15.56, 11.28], [-9.99, 14.18, 13.3], [-11.99, 12.76, 13.3], [-11.99, 11.34, 15.3], [-9.99, 15.59, 15.3], [-9.99, 14.18, 17.3], [-11.99, 12.76, 17.3], [-11.99, 11.34, 19.3], [-9.99, 15.59, 19.3], [-9.99, 14.18, 21.3], [-11.99, 12.76, 21.3], [-11.99, 11.34, 23.29], [-9.99, 15.59, 23.29], [-9.99, 14.21, 25.3], [-11.99, 12.8, 25.27], [-11.98, 11.42, 27.27], [-13.94, 9.93, 27.33], [-9.86, 14.16, 29.32], [-11.89, 12.79, 29.29], [-4.0, 10.93, 7.77], [-6.0, 9.75, 7.08], [-5.99, 8.52, 9.21], [-7.99, 7.1, 9.33], [-3.99, 11.33, 11.33], [-5.99, 9.89, 11.28], [-5.99, 8.51, 13.3], [-7.99, 7.09, 13.3], [-7.99, 5.67, 15.3], [-5.99, 9.92, 15.3], [-5.99, 8.51, 17.3], [-7.99, 7.09, 17.3], [-7.99, 5.67, 19.3], [-5.99, 9.92, 19.3], [-5.99, 8.51, 21.3], [-7.99, 7.09, 21.3], [-7.99, 5.67, 23.29], [-5.99, 9.92, 23.29], [-5.95, 8.5, 25.25], [-7.96, 7.11, 25.31], [-7.9, 5.74, 27.35], [-5.98, 10.11, 27.13], [-6.15, 8.29, 28.6], [-8.0, 7.06, 29.45], [-7.99, 10.93, 7.77], [-9.99, 9.75, 7.08], [-9.99, 8.52, 9.21], [-7.99, 12.78, 9.33], [-7.99, 11.33, 11.33], [-9.99, 9.89, 11.28], [-9.99, 8.51, 13.3], [-7.99, 12.76, 13.3], [-7.99, 11.34, 15.3], [-9.99, 9.92, 15.3], [-9.99, 8.51, 17.3], [-7.99, 12.76, 17.3], [-7.99, 11.34, 19.3], [-9.99, 9.92, 19.3], [-9.99, 8.51, 21.3], [-7.99, 12.76, 21.3], [-7.99, 11.34, 23.29], [-9.99, 9.92, 23.29], [-9.93, 8.56, 25.3], [-7.96, 12.86, 25.22], [-7.95, 11.48, 27.19], [-9.93, 10.09, 27.23], [-9.78, 8.67, 29.17], [-7.8, 12.91, 29.16], [-4.0, 5.25, 7.77], [-2.0, 9.75, 7.08], [-2.0, 8.52, 9.21], [-4.0, 7.1, 9.33], [-3.99, 5.65, 11.33], [-2.0, 9.89, 11.28], [-2.0, 8.51, 13.3], [-4.0, 7.09, 13.3], [-4.0, 5.67, 15.3], [-2.0, 9.92, 15.3], [-2.0, 8.51, 17.3], [-4.0, 7.09, 17.3], [-4.0, 5.67, 19.3], [-2.0, 9.92, 19.3], [-2.0, 8.51, 21.3], [-4.0, 7.09, 21.3], [-4.0, 5.67, 23.29], [-2.0, 9.92, 23.29], [-2.01, 8.47, 25.28], [-3.98, 7.03, 25.3], [-4.01, 5.55, 27.27], [-2.02, 9.87, 27.29], [-2.18, 8.51, 29.32], [-4.17, 7.14, 29.09], [-11.99, 16.6, 7.77], [1.99, 4.08, 7.08], [2.0, 2.85, 9.21], [-0.0, 1.43, 9.33], [-11.98, 17.0, 11.33], [2.0, 4.22, 11.28], [2.0, 2.84, 13.3], [0.0, 1.42, 13.3], [0.0, 0.0, 15.3], [2.0, 4.25, 15.3], [2.0, 2.84, 17.3], [0.0, 1.42, 17.3], [0.0, 0.0, 19.3], [2.0, 4.25, 19.3], [2.0, 2.84, 21.3], [0.0, 1.42, 21.3], [0.0, 0.0, 23.29], [2.0, 4.25, 23.29], [1.96, 2.84, 25.3], [-0.02, 1.4, 25.28], [-12.0, 16.93, 27.22], [1.95, 4.21, 27.34], [-13.98, 14.05, 29.29], [0.04, 1.26, 29.21], [-0.0, 5.25, 7.77], [-2.0, 4.08, 7.08], [-2.0, 2.85, 9.21], [-0.0, 7.1, 9.33], [0.0, 5.65, 11.33], [-2.0, 4.22, 11.28], [-2.0, 2.84, 13.3], [0.0, 7.09, 13.3], [0.0, 5.67, 15.3], [-2.0, 4.25, 15.3], [-2.0, 2.84, 17.3], [0.0, 7.09, 17.3], [0.0, 5.67, 19.3], [-2.0, 4.25, 19.3], [-2.0, 2.84, 21.3], [0.0, 7.09, 21.3], [0.0, 5.67, 23.29], [-2.0, 4.25, 23.29], [-2.04, 2.8, 25.34], [-0.03, 7.02, 25.34], [-0.12, 5.57, 27.35], [-2.07, 4.06, 27.48], [-2.11, 2.37, 29.43], [-0.27, 6.9, 29.4], [-0.47, 3.1, 48.33], [-3.99, 3.77, 48.33], [-3.57, 6.1, 48.94], [-2.52, 1.92, 48.94], [1.46, 6.44, 46.72], [-2.5, 6.51, 46.72], [-1.7, 8.9, 46.59], [-0.53, 4.89, 46.59], [-0.51, 3.59, 44.43], [-4.47, 3.64, 44.42], [-3.69, 6.03, 44.51], [-2.5, 2.05, 44.51], [1.49, 6.47, 42.31], [-2.52, 6.45, 42.31], [-1.74, 8.84, 42.31], [-0.5, 4.94, 42.31], [-0.51, 3.64, 40.15], [-4.52, 3.62, 40.15], [-3.74, 6.01, 40.15], [-2.49, 2.1, 40.15], [1.49, 6.47, 37.98], [-2.52, 6.45, 37.98], [-1.74, 8.84, 37.98], [-0.5, 4.94, 37.98], [-0.23, 3.67, 35.85], [-4.2, 3.79, 36.16], [-3.9, 6.23, 35.98], [-2.27, 2.25, 35.93], [1.87, 6.82, 33.66], [-2.11, 6.43, 34.29], [-1.52, 8.86, 34.18], [-0.01, 5.17, 33.86], [-0.69, 5.16, 31.35], [-4.19, 3.88, 32.19], [-3.17, 6.17, 32.09], [-1.95, 2.84, 31.67], [-5.8, 6.88, 48.33], [-9.31, 7.55, 48.33], [-8.89, 9.88, 48.94], [-7.85, 5.7, 48.94], [-3.87, 10.23, 46.72], [-7.82, 10.29, 46.72], [-7.03, 12.68, 46.59], [-5.85, 8.67, 46.59], [-5.84, 7.37, 44.43], [-9.79, 7.42, 44.42], [-9.02, 9.82, 44.51], [-7.83, 5.84, 44.51], [-3.84, 10.26, 42.31], [-7.85, 10.24, 42.31], [-7.07, 12.63, 42.31], [-5.82, 8.72, 42.31], [-5.84, 7.42, 40.15], [-9.85, 7.4, 40.15], [-9.06, 9.79, 40.15], [-7.82, 5.88, 40.15], [-3.84, 10.26, 37.98], [-7.85, 10.24, 37.98], [-7.07, 12.63, 37.98], [-5.82, 8.72, 37.98], [-6.13, 7.42, 35.73], [-9.89, 7.25, 35.76], [-9.11, 9.66, 35.75], [-7.96, 5.65, 35.6], [-3.8, 9.59, 33.48], [-8.1, 9.88, 33.39], [-7.48, 12.34, 33.81], [-6.03, 8.41, 33.3], [-5.6, 6.71, 31.3], [-6.87, 12.85, 31.54], [-9.72, 9.57, 31.34], [-2.54, 9.92, 31.08], [-11.12, 10.66, 48.33], [-14.64, 11.33, 48.33], [-14.22, 13.66, 48.94], [-13.17, 9.48, 48.94], [-9.2, 14.01, 46.72], [-13.15, 14.07, 46.72], [-12.36, 16.46, 46.59], [-11.18, 12.45, 46.59], [-11.17, 11.15, 44.43], [-15.12, 11.2, 44.42], [-14.35, 13.6, 44.51], [-13.16, 9.62, 44.51], [-9.17, 14.04, 42.31], [-13.18, 14.02, 42.31], [-12.39, 16.41, 42.31], [-11.15, 12.5, 42.31], [-11.17, 11.2, 40.15], [-15.18, 11.18, 40.15], [-14.39, 13.57, 40.15], [-13.15, 9.67, 40.15], [-9.17, 14.04, 37.98], [-13.18, 14.02, 37.98], [-12.39, 16.41, 37.98], [-11.15, 12.5, 37.98], [-11.18, 11.17, 35.79], [-15.03, 11.22, 35.93], [-14.19, 13.58, 35.75], [-13.15, 9.55, 35.76], [-9.53, 13.93, 33.59], [-13.25, 14.32, 33.5], [-12.12, 16.63, 33.7], [-11.52, 12.41, 33.57], [-11.7, 11.22, 31.32], [-11.92, 16.62, 31.15], [1.87, 3.84, 31.22], [-9.71, 15.23, 31.35]], "largest_force_eV_per_A": 0.035}, "notes_on_the_results": {"warnings": ["The joined cell has rearranged, moving an atom of S in CdS by 2.1 Å, and another search could end elsewhere."]}, "run_times": ["structure search with the learned potential PET-MAD and D3 (252 atoms): 642 s on 16 vCPUs (AMD EPYC).", "r²SCAN+rVV10 potentials and edges of a bulk crystal in our DFT code, 2 runs (4 atoms): 5 to 7 s each on 16 vCPUs (Intel Xeon).", "HSE06 band edges of a bulk crystal in our DFT code, 2 runs (4 atoms): 9 to 23 s each on 16 vCPUs (AMD EPYC, Intel Xeon).", "r²SCAN+rVV10 relaxation of a slab in our DFT code, 5 runs (108 to 252 atoms): 129 to 1,339 s each on 16 vCPUs (AMD EPYC, Intel Xeon).", "r²SCAN+rVV10 single point of a slab in our DFT code, 2 runs (252 atoms): 448 to 850 s each on 60 vCPUs (AMD EPYC, Intel Xeon).", "r²SCAN+rVV10 single point of a slab in our DFT code, 3 runs (108 to 144 atoms): 99 to 273 s each on 16 vCPUs (AMD EPYC)."]}